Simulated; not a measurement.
{"formula": "LiTlP2O7", "space_group": "P2_1", "property": "Bader charges", "method": {"name": "r²SCAN, with Bader's analysis of the density", "program": "our DFT code", "known_error": "In our tests on over 100 crystals, our DFT code's and VASP's mean charges of an element differed by 0.01 e in the median, and by about 0.3 e at most, in perchlorates, where our DFT code's match a calculation with all the electrons."}, "notes": ["Sites are numbered by element in the order of the structure's list, and are given only where an element's atoms differ by 0.05 e or more.", "A Bader charge is not an oxidation state: in a salt it's usually smaller, and in an alloy it also counts how the atoms share the space.", "Our own script averages the atoms' charges, and gives any maximum of the density on a bond between two like atoms of a non-metal or metalloid to those atoms.", "The values leave out spin–orbit coupling.", "The remaining notes are on the crystal's structure and ground state.", "The gap in r²SCAN is typically 20 to 30% too narrow, by our tests."], "values": {"mean_charges_e": {"Li": 0.92, "Tl": 1.84, "P": 3.88, "O": -1.5}, "charges_of_unlike_sites_e": {"O1": -1.44, "O2": -1.49, "O3": -1.5, "O4": -1.5, "O5": -1.46, "O6": -1.51, "O7": -1.61}, "mean_basin_volumes_Å3": {"Li": 3.4, "Tl": 15.3, "P": 2.8, "O": 16.5}}, "structure": {"cell": {"a": 4.908, "b": 8.637, "c": 7.219, "beta": 110}, "sites": [["Li", "2a", 0.1867, 0, 0.1589], ["Tl", "2a", 0.2149, 0.3543, 0.2385], ["P", "2a", 0.1887, 0.0644, 0.5753], ["P", "2a", 0.4103, 0.6737, 0.0384], ["O", "2a", 0.0962, 0.5528, 0.3865], ["O", "2a", 0.1503, 0.1347, 0.3744], ["O", "2a", 0.2283, 0.5268, 0.0057], ["O", "2a", 0.227, 0.8207, 0.0046], ["O", "2a", 0.3321, 0.9063, 0.5943], ["O", "2a", 0.383, 0.1687, 0.0772], ["O", "2a", 0.3974, 0.184, 0.7308]], "relaxed_in": "r²SCAN", "starting_structure": "a guess, made by putting other elements into another crystal's structure, and relaxing or resizing it with learned potentials"}, "ground_state": {"method": "r²SCAN", "program": "our DFT code", "energy_above_hull_meV_per_atom": 0, "magnetic_order": "none"}, "notes_on_the_results": {"notes": ["The basins leave out 2% of the cell, where the density is under 0.001 electrons per bohr³."]}, "run_times": {"this_property": ["Our DFT code, r²SCAN single point with Bader charges (22 atoms, 144 k-points): 17 s on 16 vCPUs (AMD EPYC)."]}}